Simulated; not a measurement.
{"material": "Pnnm CaCl₂(100) on I4/mmm BaO₂(110)", "family": "junctions of semiconductors and insulators", "design": {"substrate": "BaO2", "film": "CaCl2", "fit": 1}, "method": "One abrupt interface between two stoichiometric slabs in vacuum, at 0 K, with the film strained to the substrate. Indices are on the axes of each space group's standard setting. Each crystal was relaxed beforehand in r²SCAN+rVV10 in VASP. The learned potential PET-MAD ranked its faces and endings, and with D3 chose the arrangement, and but for magnetic metals and some other magnets set the film's thinning and inner displacements and each slab's far face, which DFT holds as they are. r²SCAN+rVV10 in our DFT code (PAW, 480 eV, dipole correction) relaxed up to 6 Å on each side of the interface, and the same atoms of each slab alone, for up to three pairs of endings. The values are those of the pair with the highest work of separation less the cost of its two cuts, which is the potential's less what the bare slabs gain in DFT. Band edges are those of the unstrained bulk crystals in HSE06, plus any spin–orbit shift from r²SCAN in VASP, lined up by the atoms' potentials in each slab's middle, and followed to the interface along any field there.", "check_against_measurements": {"summary": "The valence offsets were compared with published measurements on 103 pairs, whatever face was measured, and the conduction offsets on 40, many of them derived from measured gaps. They were 0.91 and 0.93 eV off (root mean square). Half of the valence offsets were within 0.38 eV, but 19 missed by over 1 eV, and the worst by 3.9 eV. Sorted afterwards, those with a face that is said to be made neutral by a partly filled plane, or with a warning of a field, did no better than predicting no change, and those with a gap of over 6 eV were about 1.2 eV off. The work and the dipole are unchecked. About a fifth of the library was added after this comparison: most of its magnets, ordered alloys and semimetals, every crystal of over 24 atoms, and those with Pr, Nd or a noble gas.", "properties": {"valence offset": {"bar": "missed, with a mean error in a change of 0.92 eV, against a bar of 0.35 and 1.76 for predicting no change", "least_change_taken_as_resolved": "0.95 eV"}, "conduction offset": {"bar": "missed, with a mean error in a change of 0.70 eV, against a bar of 0.35 and 1.42 for predicting no change", "least_change_taken_as_resolved": "0.95 eV"}}}, "known_limit": "Our DFT code often warns that a k-mesh, which is shifted off Γ, lacks the crystal's symmetry. For 107 bulk crystals with that warning, the HSE06 gaps were within 0.1 eV of VASP's. Its effect on the slabs is untested.", "warnings": ["Nothing tests how far the two crystals would react in time, or whether this interface could be grown. Other faces, endings or oxygen contents can give very different values."], "caution": "Some of these results are doubtful; see the notes after them.", "substrate": {"formula": "BaO2", "space_group": "I4/mmm", "lattice_lengths_A": [3.79, 3.79, 6.813], "face": "(110)", "cells_in_the_ending": 1, "outer_planes_before_relaxing": "BaO₂, BaO₂ at 2.7 Å", "on_the_relaxed_bare_face": "each element's outermost atom lies at a depth of 0.0 Å for O and 0.0 Å for Ba", "hse06_gap_eV": 3.86, "r2scan_rvv10_gap_without_spin_orbit_coupling_eV": 2.68, "spin_orbit_coupling_included": true, "bare_ionisation_energy_eV": 4.48, "bare_electron_affinity_eV": 0.63}, "film": {"formula": "CaCl2", "space_group": "Pnnm", "lattice_lengths_A": [6.204, 6.471, 4.142], "face": "(100)", "cells_in_the_ending": 1, "outer_planes_before_relaxing": "Cl, Ca at 1.4 Å, Cl₂ at 3.0 Å (the cut goes through a plane of Cl₂, and leaves it partly filled, with Cl)", "on_the_relaxed_bare_face": "each element's outermost atom lies at a depth of 0.0 Å for Cl and 1.5 Å for Ca", "note": "The lattice lengths are the unstrained crystal's, and the bare levels the strained film's.", "hse06_gap_eV": 7.04, "r2scan_rvv10_gap_without_spin_orbit_coupling_eV": 6.0, "spin_orbit_coupling_included": false, "bare_ionisation_energy_eV": 9.27, "bare_electron_affinity_eV": 2.23}, "fit": "4 cells of CaCl₂(100) on 6 of BaO₂(110), with [012] along [1-1-3], in 109.6 Å² and 198 atoms; the film is strained by +2.1% and +0.1% in the plane and −1.5% along its normal", "values": {"valence_offset_eV": -2.56, "conduction_offset_eV": 0.62, "work_of_separation_J_per_m2": 0.36, "shortest_distance_across_A": 2.15, "interface_dipole_eV": 2.23, "alignment": "straddling (type I), with the lower conduction edge in BaO₂ and the higher valence edge in BaO₂"}, "standard_errors": {}, "definitions": {"valence_offset_eV": "The film's valence edge less the substrate's.", "conduction_offset_eV": "The film's conduction edge less the substrate's.", "work_of_separation_J_per_m2": "The energy to part the interface into two relaxed slabs, with the film still strained.", "shortest_distance_across_A": "The shortest distance between an atom of the substrate and one of the film.", "interface_dipole_eV": "How far joining raises the film's levels against the substrate's, from where a common vacuum level puts them."}, "search": ["the learned potential PET-MAD, with D3's dispersion, relaxed 32 placings, and has a work of separation of 0.28 J/m² for this one", "BaO₂ ends, before relaxing and in one cell of its face, in BaO₂, BaO₂ at 2.7 Å", "CaCl₂ ends, before relaxing and in one cell of its face, in Cl, Ca at 1.4 Å, Cl₂ at 3.0 Å (the cut goes through a plane of Cl₂, and leaves it partly filled, with Cl)"], "other_endings": [], "bonding": "shortest distance across 2.15 Å (Ca–O, the film's atom first); contacts within 1.17 times their covalent radii and 0.7 Å of both atoms' shortest: Ca–O 0.9 per nm² at 2.15 Å, Cl–Ba 3.7 per nm² at 3.11–3.28 Å", "structure": {"cell_A": [[-6.374, 8.425, 0.0], [-6.629, -8.425, 0.0], [0.0, 0.0, 50.4]], "symbols": "Ba O O Ba O O Ba O O Ba O O Ba O O Ba O O Ba O O Ba O O Ba O O Ba O O Ba O O Ba O O Ba O O Ba O O Ba O O Ba O O Ba O O Ba O O Ba O O Ba O O Ba O O Ba O O Ba O O Ba O O Ba O O Ba O O Ba O O Ba O O Ba O O Ba O O Ba O O Ba O O Ba O O Ba O O Ba O O Ba O O Ba O O Ba O O Ba O O Ba O O Ba O O Ba O O Cl Ca Cl Cl Ca Cl Cl Ca Cl Cl Ca Cl Cl Ca Cl Cl Ca Cl Cl Ca Cl Cl Ca Cl Cl Ca Cl Cl Ca Cl Cl Ca Cl Cl Ca Cl Cl Ca Cl Cl Ca Cl Cl Ca Cl Cl Ca Cl Cl Ca Cl Cl Ca Cl Cl Ca Cl Cl Ca Cl Cl Ca Cl Cl Ca Cl Cl Ca Cl Cl Ca Cl", "substrate_atoms": 126, "positions_from_the_learned_potential_A": [[-8.67, -0.0, 6.55], [-5.41, -2.56, 6.55], [-6.57, -1.65, 6.56], [-5.99, -2.11, 9.19], [-8.08, -0.46, 9.16], [-3.9, -3.75, 9.16], [-7.65, -4.21, 11.88], [-5.41, -2.57, 11.88], [-6.58, -1.65, 11.88], [-5.99, -2.11, 14.56], [-8.08, -0.46, 14.56], [-3.9, -3.75, 14.56], [-7.65, -4.21, 17.24], [-5.41, -2.57, 17.24], [-6.58, -1.65, 17.24], [-5.99, -2.1, 19.94], [-8.08, -0.45, 19.94], [-3.89, -3.75, 19.95], [-7.64, -4.21, 22.57], [-5.39, -2.52, 22.52], [-6.6, -1.67, 22.53], [-9.69, 4.21, 6.55], [-6.43, 1.65, 6.55], [-7.59, 2.56, 6.56], [-7.01, 2.1, 9.19], [-9.1, 3.75, 9.16], [-4.92, 0.46, 9.16], [-8.67, 0.0, 11.88], [-6.43, 1.65, 11.88], [-7.6, 2.57, 11.88], [-7.01, 2.11, 14.56], [-9.1, 3.75, 14.56], [-4.92, 0.46, 14.56], [-8.67, 0.0, 17.24], [-6.43, 1.65, 17.24], [-7.6, 2.57, 17.24], [-7.02, 2.12, 19.95], [-9.1, 3.77, 19.95], [-4.91, 0.46, 19.95], [-8.67, -0.0, 22.62], [-6.43, 1.68, 22.52], [-7.61, 2.55, 22.64], [-4.33, -0.0, 6.55], [-7.45, 5.86, 6.55], [-2.24, -1.65, 6.56], [-8.03, 6.32, 9.19], [-3.75, -0.46, 9.16], [-5.94, 4.67, 9.16], [-3.31, -4.21, 11.88], [-7.45, 5.86, 11.88], [-2.24, -1.65, 11.88], [-8.03, 6.32, 14.56], [-3.75, -0.46, 14.56], [-5.94, 4.67, 14.56], [-3.31, -4.21, 17.24], [-7.45, 5.86, 17.24], [-2.24, -1.65, 17.24], [-1.66, -2.1, 19.95], [-3.75, -0.45, 19.94], [-5.94, 4.67, 19.94], [-3.34, -4.21, 22.62], [-7.46, 5.87, 22.59], [-2.25, -1.65, 22.6], [-5.35, 4.21, 6.55], [-2.09, 1.65, 6.55], [-3.26, 2.56, 6.56], [-2.68, 2.1, 9.19], [-4.77, 3.75, 9.16], [-0.58, 0.46, 9.16], [-4.33, 0.0, 11.88], [-2.09, 1.65, 11.88], [-3.26, 2.57, 11.88], [-2.68, 2.11, 14.56], [-4.77, 3.75, 14.56], [-0.59, 0.46, 14.56], [-4.33, 0.0, 17.24], [-2.09, 1.65, 17.24], [-3.26, 2.57, 17.24], [-2.68, 2.1, 19.94], [-4.77, 3.76, 19.92], [-0.58, 0.46, 19.91], [-4.35, 0.02, 22.64], [-2.09, 1.65, 22.6], [-3.24, 2.57, 22.54], [-6.37, 8.42, 6.55], [-9.74, -2.56, 6.55], [-10.91, -1.65, 6.56], [-10.33, -2.11, 9.19], [-12.42, -0.46, 9.16], [-8.23, -3.75, 9.16], [-5.35, 4.21, 11.88], [-9.74, -2.57, 11.88], [-10.91, -1.65, 11.88], [-10.33, -2.11, 14.56], [-12.42, -0.46, 14.56], [-8.23, -3.75, 14.56], [-5.35, 4.21, 17.24], [-9.74, -2.57, 17.24], [-10.91, -1.65, 17.24], [-10.32, -2.11, 19.93], [-12.42, -0.46, 19.91], [-8.23, -3.75, 19.91], [-5.34, 4.23, 22.6], [-9.73, -2.55, 22.55], [-10.89, -1.63, 22.5], [-7.65, -4.22, 6.55], [-10.76, 1.65, 6.55], [-5.55, -5.86, 6.56], [-11.35, 2.1, 9.19], [-7.06, -4.67, 9.16], [-9.25, 0.46, 9.16], [0.0, 0.0, 11.88], [-10.76, 1.65, 11.88], [-5.56, -5.86, 11.88], [-4.97, -6.32, 14.56], [-7.06, -4.67, 14.56], [-9.25, 0.46, 14.56], [0.0, 0.0, 17.24], [-10.76, 1.65, 17.24], [-5.56, -5.86, 17.24], [-11.34, 2.11, 19.93], [-7.07, -4.67, 19.92], [-9.25, 0.46, 19.95], [-12.99, 0.01, 22.57], [-10.75, 1.68, 22.53], [-5.55, -5.86, 22.49], [-9.65, -2.08, 43.85], [-3.57, 4.24, 42.31], [-11.28, -2.06, 40.83], [-7.98, -4.17, 40.74], [-6.97, -2.07, 39.24], [-5.82, 4.24, 37.83], [-9.17, -2.09, 37.59], [-3.64, 4.25, 36.18], [-11.3, -2.06, 34.77], [-8.09, -4.16, 34.53], [-6.98, -2.06, 33.13], [-5.82, 4.24, 31.72], [-9.17, -2.09, 31.48], [-3.66, 4.24, 30.14], [-11.39, -2.06, 28.77], [-8.29, -4.17, 28.26], [-6.92, -2.09, 27.05], [-5.71, 4.23, 25.79], [-9.59, 2.13, 43.85], [-10.14, 0.03, 42.31], [-11.21, 2.15, 40.83], [-7.91, 0.05, 40.74], [-6.91, 2.15, 39.24], [-12.39, 0.03, 37.83], [-9.1, 2.13, 37.59], [-10.21, 0.04, 36.18], [-11.23, 2.16, 34.77], [-8.02, 0.06, 34.53], [-6.92, 2.15, 33.13], [-12.39, 0.03, 31.72], [-9.1, 2.13, 31.48], [-10.21, 0.03, 30.14], [-11.3, 2.16, 28.74], [-8.25, 0.04, 28.19], [-6.83, 2.12, 27.0], [-12.39, 0.02, 25.73], [-3.09, 2.13, 43.85], [-3.64, 0.03, 42.31], [-4.71, 2.15, 40.83], [-1.41, 0.05, 40.74], [-7.04, -6.28, 39.24], [-5.89, 0.03, 37.83], [-2.6, 2.13, 37.59], [-3.7, 0.04, 36.18], [-4.73, 2.16, 34.77], [-1.52, 0.06, 34.53], [-7.05, -6.28, 33.13], [-5.89, 0.03, 31.72], [-2.6, 2.13, 31.48], [-3.72, 0.03, 30.15], [-4.83, 2.13, 28.75], [-1.79, 0.02, 28.18], [-7.0, -6.3, 27.08], [-6.03, -0.02, 25.59], [-3.15, -2.08, 43.85], [-3.7, -4.18, 42.31], [-4.78, -2.06, 40.83], [-7.85, 4.26, 40.74], [-6.85, 6.36, 39.24], [-5.95, -4.19, 37.83], [-2.66, -2.09, 37.59], [-3.77, -4.18, 36.18], [-4.8, -2.06, 34.77], [-7.96, 4.27, 34.53], [-6.86, 6.36, 33.13], [-5.95, -4.19, 31.72], [-2.66, -2.09, 31.48], [-3.77, -4.18, 30.14], [-4.86, -2.07, 28.72], [-8.24, 4.23, 28.11], [-6.78, 6.34, 27.05], [-6.18, -4.22, 25.59]], "relaxed_positions_A": [[-8.67, -0.0, 6.55], [-5.41, -2.56, 6.55], [-6.57, -1.65, 6.56], [-5.99, -2.11, 9.19], [-8.08, -0.46, 9.16], [-3.9, -3.75, 9.16], [-7.65, -4.21, 11.88], [-5.41, -2.57, 11.88], [-6.58, -1.65, 11.88], [-5.99, -2.11, 14.56], [-8.08, -0.46, 14.56], [-3.9, -3.75, 14.56], [-7.65, -4.21, 17.24], [-5.41, -2.57, 17.24], [-6.58, -1.65, 17.24], [-5.99, -2.1, 19.93], [-8.07, -0.43, 19.97], [-3.87, -3.77, 19.95], [-7.61, -4.22, 22.54], [-5.41, -2.54, 22.47], [-6.58, -1.64, 22.6], [-9.69, 4.21, 6.55], [-6.43, 1.65, 6.55], [-7.59, 2.56, 6.56], [-7.01, 2.1, 9.19], [-9.1, 3.75, 9.16], [-4.92, 0.46, 9.16], [-8.67, 0.0, 11.88], [-6.43, 1.65, 11.88], [-7.6, 2.57, 11.88], [-7.01, 2.11, 14.56], [-9.1, 3.75, 14.56], [-4.92, 0.46, 14.56], [-8.67, 0.0, 17.24], [-6.43, 1.65, 17.24], [-7.6, 2.57, 17.24], [-7.03, 2.11, 19.9], [-9.08, 3.74, 20.03], [-4.93, 0.46, 20.04], [-8.74, -0.04, 22.64], [-7.34, 2.31, 22.53], [-7.64, 2.33, 23.96], [-4.33, -0.0, 6.55], [-7.45, 5.86, 6.55], [-2.24, -1.65, 6.56], [-8.03, 6.32, 9.19], [-3.75, -0.46, 9.16], [-5.94, 4.67, 9.16], [-3.31, -4.21, 11.88], [-7.45, 5.86, 11.88], [-2.24, -1.65, 11.88], [-8.03, 6.32, 14.56], [-3.75, -0.46, 14.56], [-5.94, 4.67, 14.56], [-3.31, -4.21, 17.24], [-7.45, 5.86, 17.24], [-2.24, -1.65, 17.24], [-1.66, -2.14, 19.96], [-3.76, -0.44, 19.95], [-5.94, 4.66, 19.92], [-3.29, -4.33, 22.71], [-7.42, 5.79, 22.64], [-2.2, -1.72, 22.66], [-5.35, 4.21, 6.55], [-2.09, 1.65, 6.55], [-3.26, 2.56, 6.56], [-2.68, 2.1, 9.19], [-4.77, 3.75, 9.16], [-0.58, 0.46, 9.16], [-4.33, 0.0, 11.88], [-2.09, 1.65, 11.88], [-3.26, 2.57, 11.88], [-2.68, 2.11, 14.56], [-4.77, 3.75, 14.56], [-0.59, 0.46, 14.56], [-4.33, 0.0, 17.24], [-2.09, 1.65, 17.24], [-3.26, 2.57, 17.24], [-2.68, 2.1, 19.94], [-4.79, 3.73, 19.93], [-0.6, 0.43, 19.91], [-4.2, -0.13, 22.63], [-2.1, 1.65, 22.63], [-3.31, 2.5, 22.55], [-6.37, 8.42, 6.55], [-9.74, -2.56, 6.55], [-10.91, -1.65, 6.56], [-10.33, -2.11, 9.19], [-12.42, -0.46, 9.16], [-8.23, -3.75, 9.16], [-5.35, 4.21, 11.88], [-9.74, -2.57, 11.88], [-10.91, -1.65, 11.88], [-10.33, -2.11, 14.56], [-12.42, -0.46, 14.56], [-8.23, -3.75, 14.56], [-5.35, 4.21, 17.24], [-9.74, -2.57, 17.24], [-10.91, -1.65, 17.24], [-10.31, -2.11, 19.89], [-12.43, -0.47, 19.9], [-8.23, -3.76, 19.92], [-5.28, 4.29, 22.58], [-9.71, -2.56, 22.54], [-10.89, -1.67, 22.48], [-7.65, -4.22, 6.55], [-10.76, 1.65, 6.55], [-5.55, -5.86, 6.56], [-11.35, 2.1, 9.19], [-7.06, -4.67, 9.16], [-9.25, 0.46, 9.16], [0.0, 0.0, 11.88], [-10.76, 1.65, 11.88], [-5.56, -5.86, 11.88], [-4.97, -6.32, 14.56], [-7.06, -4.67, 14.56], [-9.25, 0.46, 14.56], [0.0, 0.0, 17.24], [-10.76, 1.65, 17.24], [-5.56, -5.86, 17.24], [-11.33, 2.11, 19.9], [-7.07, -4.68, 19.92], [-9.24, 0.46, 19.93], [-12.98, 0.0, 22.51], [-10.74, 1.63, 22.49], [-5.55, -5.9, 22.47], [-9.65, -2.07, 43.42], [-3.57, 4.26, 41.89], [-11.27, -2.05, 40.4], [-7.97, -4.15, 40.31], [-6.97, -2.05, 38.81], [-5.82, 4.26, 37.4], [-9.16, -2.07, 37.16], [-3.63, 4.27, 35.76], [-11.29, -2.04, 34.34], [-8.08, -4.14, 34.11], [-6.98, -2.04, 32.7], [-5.82, 4.26, 31.29], [-9.16, -2.07, 31.05], [-3.72, 4.21, 29.62], [-11.56, -2.01, 28.56], [-8.37, -4.12, 27.76], [-6.87, -2.03, 26.63], [-5.26, 4.36, 25.69], [-9.58, 2.15, 43.42], [-10.13, 0.05, 41.89], [-11.21, 2.17, 40.4], [-7.91, 0.07, 40.31], [-6.9, 2.16, 38.81], [-12.38, 0.05, 37.4], [-9.1, 2.15, 37.16], [-10.2, 0.05, 35.76], [-11.23, 2.18, 34.34], [-8.01, 0.08, 34.11], [-6.91, 2.17, 32.7], [-12.38, 0.05, 31.29], [-9.1, 2.15, 31.05], [-10.16, 0.05, 29.64], [-11.41, 2.18, 28.46], [-8.44, 0.08, 27.44], [-6.95, 2.21, 26.0], [-12.18, 0.05, 25.54], [-3.08, 2.15, 43.42], [-3.63, 0.05, 41.89], [-4.7, 2.17, 40.4], [-1.4, 0.07, 40.31], [-7.03, -6.26, 38.81], [-5.88, 0.05, 37.4], [-2.59, 2.15, 37.16], [-3.7, 0.05, 35.76], [-4.73, 2.18, 34.34], [-1.51, 0.08, 34.11], [-7.04, -6.26, 32.7], [-5.88, 0.05, 31.29], [-2.59, 2.15, 31.05], [-3.76, 0.1, 29.63], [-5.03, 2.15, 28.4], [-1.87, 0.03, 27.67], [-7.01, -6.28, 26.7], [-5.5, -0.04, 25.52], [-3.14, -2.07, 43.42], [-3.69, -4.16, 41.89], [-4.77, -2.05, 40.4], [-7.84, 4.28, 40.31], [-6.84, 6.38, 38.81], [-5.94, -4.17, 37.4], [-2.66, -2.07, 37.16], [-3.76, -4.16, 35.76], [-4.79, -2.04, 34.34], [-7.95, 4.29, 34.11], [-6.85, 6.38, 32.7], [-5.94, -4.17, 31.29], [-2.66, -2.07, 31.05], [-3.72, -4.16, 29.65], [-4.99, -2.08, 28.49], [-8.39, 4.27, 27.44], [-6.76, 6.33, 26.63], [-5.95, -4.21, 25.36]], "largest_force_eV_per_A": 0.079}, "notes_on_the_results": {"warnings": ["CaCl₂'s bare levels, and so the dipole, are those of its partly filled plane, and may be far from a real surface's. So may the line-up, where the crystals hardly bond.", "The joined cell has rearranged, moving an atom of O in BaO₂ by 1.4 Å, and another search could end elsewhere."]}, "run_times": ["structure search with the learned potential PET-MAD and D3 (198 atoms): 402 s on 16 vCPUs (AMD EPYC).", "r²SCAN+rVV10 potentials and edges of a bulk crystal in our DFT code, 2 runs (3 to 6 atoms): 4 s each on 16 vCPUs (AMD EPYC, Intel Xeon).", "HSE06 band edges of a bulk crystal in our DFT code, 2 runs (3 to 6 atoms): 8 s each on 16 vCPUs (AMD EPYC).", "r²SCAN+rVV10 relaxation of a slab in our DFT code, 3 runs (72 to 198 atoms): 51 to 1,193 s each on 16 vCPUs (AMD EPYC).", "r²SCAN+rVV10 single point of a slab in our DFT code, 3 runs (72 to 198 atoms): 26 to 149 s each on 16 vCPUs (AMD EPYC, Intel Xeon)."]}